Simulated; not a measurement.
{"property": "ideal shear strength", "host": "C", "host_structure": "diamond-cubic", "load": "shear on (1 1 0) along [1 -1 0]", "series": ["Ideal strengths of diamond-cubic C", "The ideal strength of diamond-cubic crystals in shear on (1 1 0) along [1 -1 0]"], "definition": "The crystal's (1 1 0) planes, whose normal is z, are sheared evenly towards [1 -1 0], which is x, with its atoms and the other five stresses relaxed. The ideal strength is the first peak of the true stress against the engineering strain, along a path that keeps the cell's periodicity and the symmetry that the load leaves. It is an upper bound for a crystal with no defects, and real ones usually fail far below it.", "method": "r²SCAN, PBEsol and RPBE each relaxed the crystal and followed its own path, in VASP 6.6.1 (a patched build), in a cell of 2 atoms with 21,952 k-points and Gaussian smearing of 0.1 eV. All values are from plane waves to 600 eV and the PAW dataset C_GW_new. Stresses were corrected for the basis's Pulay stress. An optimiser of ours relaxed whatever the load's symmetry leaves free, until what was left should change the stress by about 1% or 0.02 GPa, though a point, even the peak, can be some 6% high where the crystal is about to give way. The highest point was then nudged, within that symmetry, and relaxed again more tightly. A fall of under 2% or 0.03 GPa isn't counted as a peak. The peak is the highest calculated point, so its strain can be off by half a step, and its stress can be about 2% low. HSE06 is a single point at r²SCAN's peak, on 512 k-points. Its stress is the slope of its energy along that path, with r²SCAN's change to the finer mesh added, so it only estimates its own peak. The runs had no spin, and at the highest stress a start from parallel moments found no lower state. r²SCAN's path was tested near its highest stress, and further back if it was unstable there. The test took the phonons by finite displacements (Phonopy), at the 16 wavevectors of a supercell of 32 atoms with 192 k-points, and long waves in every direction from the elastic constants under that stress. It misses instabilities at other wavevectors, and any that has healed by that strain. Wavevectors are in the conventional cell's reciprocal vectors. Gaps are those on the k-mesh. There is no spin–orbit coupling, zero-point motion or temperature.", "known_errors": "On the cases calculated so far, the main method missed its check against published measurements, most of them taken from abstracts or at second hand: a crystal's lowest limit in shear differed from the stress at an indenter's first pop-in by 38% (1.9 GPa) at the median of 22 crystals, and was the higher in 12, and the order was right in 83% of the pairs whose measurements differ by over 30%. In a sample of cases, a finer k-mesh with less smearing moved most peaks by under 1%, but several metals' by up to 7%. Where a curve pauses, the mesh can also decide whether that pause counts as the first peak, and so change the value severalfold. Single points in a second code, our DFT code, on the same structures gave most peak stresses within 2%, and all over 1 GPa within 6%. Where PBEsol's peak was estimated in the same way as HSE06's, as a test, it missed that functional's own by 1% at the median, but by over 10% in a few cases.", "doubts": ["Some of these results are doubtful; see the notes after them."], "peak_stress_GPa": {"r2SCAN": 139.4, "PBEsol": 131.3, "RPBE": 126.7, "HSE06": 149.2}, "agreement": "The methods span 22.5 GPa, or 16% of their mean size.", "strain_at_the_peak_percent": {"r2SCAN": 40.2, "PBEsol": 42.0, "RPBE": 42.0}, "how_the_path_ends": {"r2SCAN, PBEsol and RPBE": "The stress passes through a smooth peak."}, "earlier_instability": "In r²SCAN no tested phonon or long wave is clearly unstable at a strain of 35.0%, where the stress is 97% of its highest.", "peak_stress_over_modulus_under_this_load_r2SCAN": 0.28, "unstrained_crystal": {"space_group": "Fd-3m (227)", "conventional_cell_to_which_the_indices_refer": {"r2SCAN": {"a_ang": 3.558}, "PBEsol": {"a_ang": 3.554}, "RPBE": {"a_ang": 3.588}}, "modulus_under_this_load_from_the_elastic_constants_r2SCAN_GPa": 498, "the_same_from_a_parabola_through_the_path's_first_three_points_r2SCAN_GPa": 498, "structure_r2SCAN": {"cell_ang": [[-1.258, -1.779, 1.258], [1.258, -1.779, 1.258], [0.0, 0.0, 2.516]], "atoms_ang": ["C 0.000 0.000 0.000", "C 0.000 -0.890 1.258"]}}, "path_r2SCAN": {"columns": ["strain_percent", "stress_GPa", "energy_meV_per_atom", "volume_change_percent", "strain_along_z_percent", "the_C–C_bond_that_stretches_most_ang", "gap_eV"], "rows": ["0.0 | 0.0 | 0.0 | 0.0 | 0.0 | 1.541 | 4.36", "1.4 | 6.96 | 1.7 | 0.0 | 0.0 | 1.541 | 4.08", "3.5 | 17.4 | 10.7 | 0.0 | 0.0 | 1.542 | 3.64", "7.0 | 34.6 | 42.8 | 0.0 | 0.0 | 1.544 | 2.92", "10.5 | 51.4 | 96.1 | 0.1 | -0.1 | 1.549 | 2.2", "14.0 | 67.6 | 170.5 | 0.2 | -0.1 | 1.555 | 1.47", "17.5 | 83.2 | 265.3 | 0.3 | -0.2 | 1.563 | 0.75", "21.0 | 97.9 | 380.3 | 0.4 | -0.3 | 1.573 | 0.0", "24.5 | 110.9 | 514.1 | 0.6 | -0.3 | 1.585 | 0.0", "28.0 | 121.3 | 664.6 | 0.9 | -0.5 | 1.6 | 0.0", "31.5 | 129.4 | 828.3 | 1.3 | -0.7 | 1.617 | 0.0", "35.0 | 135.5 | 1003.0 | 1.7 | -0.9 | 1.636 | 0.0", "38.5 | 138.9 | 1185.1 | 2.3 | -1.1 | 1.661 | 0.0", "40.2 | 139.4 | 1277.9 | 2.9 | -0.9 | 1.68 | 0.0", "42.0 | 138.9 | 1371.0 | 3.5 | -0.8 | 1.697 | 0.0", "45.5 | 134.3 | 1553.5 | 5.3 | -0.2 | 1.744 | 0.0"]}, "tests_of_stability_r2SCAN": {"columns": ["strain_percent", "lowest_phonon", "stiffness_of_the_softest_long_wave_GPa"], "rows": ["35.0 | 14.26 THz at q = (0.5, 0.5, 0) | 81.2"]}, "path_PBEsol_strain_percent_and_stress_GPa": "0.0 0.0; 1.4 6.51; 3.5 16.3; 7.0 32.3; 10.5 48.1; 14.0 63.3; 17.5 77.9; 21.0 91.7; 24.5 103.6; 28.0 113.0; 31.5 120.4; 35.0 126.3; 38.5 130.2; 42.0 131.3; 45.5 130.5; 49.0 122.7", "path_RPBE_strain_percent_and_stress_GPa": "0.0 0.0; 1.4 6.4; 3.5 16.0; 7.0 31.8; 10.5 47.2; 14.0 62.1; 17.5 76.4; 21.0 89.9; 24.5 101.7; 28.0 111.1; 31.5 118.4; 35.0 123.7; 38.5 126.6; 42.0 126.7; 45.5 122.7", "at_the_highest_stress_r2SCAN": {"space_group": "C2/c (15)", "stresses_xx_yy_zz_yz_xz_xy_GPa_tension_positive": [-0.01, 0.0, 0.01, 0.0, 139.4, 0.0], "bonds_in_the_cell_with_their_lengths_unstrained_and_here_ang": ["2 C–C: 1.54 to 1.68", "2 C–C: 1.54 to 1.52"], "structure": {"cell_ang": [[-0.699, -1.929, 1.247], [1.711, -1.929, 1.247], [1.013, 0.0, 2.494]], "atoms_ang": ["C 0.000 0.020 0.000", "C 0.506 -0.984 1.247"]}}, "gaps_there_on_HSE06's_mesh_eV": {"HSE06": 0.0, "r2SCAN": 0.0}, "notes_on_the_results": {"doubts": ["The peak is far out, so a distortion that the path forbids may well set in much earlier."]}, "run_times": ["r²SCAN relaxation of the crystal, in VASP (2 atoms): 60 s on 16 vCPUs (AMD EPYC).", "r²SCAN relaxations along the path, in VASP, 2 runs (2 atoms): 1,215 to 1,494 s each on 16 vCPUs (AMD EPYC).", "r²SCAN single point at the peak, and a trial of moments, in VASP (2 atoms): 473 s on 16 vCPUs (AMD EPYC).", "HSE06 single point at the peak, in VASP (2 atoms): 256 s on 32 vCPUs (AMD EPYC).", "r²SCAN single point at the peak, in VASP (2 atoms): 10 s on 16 vCPUs (AMD EPYC).", "r²SCAN phonons and stiffness of the unstrained crystal, in VASP (32 atoms): 606 s on 32 vCPUs (AMD EPYC).", "r²SCAN phonons and stiffness of the strained crystal, in VASP (32 atoms): 1,292 s on 32 vCPUs (AMD EPYC).", "PBEsol relaxation of the crystal, in VASP (2 atoms): 18 s on 16 vCPUs (AMD EPYC).", "PBEsol relaxations along the path, in VASP (2 atoms): 1,149 s on 16 vCPUs (AMD EPYC).", "RPBE relaxation of the crystal, in VASP (2 atoms): 20 s on 16 vCPUs (AMD EPYC).", "RPBE relaxations along the path, in VASP (2 atoms): 1,112 s on 16 vCPUs (AMD EPYC)."]}